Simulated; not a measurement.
{"series": "Thermal ALD from MoCl4 and SiH4 and then H2", "what_changes": "the film or its face", "about": "These values are gathered from the members' own records, and the series may have further members that aren't given here. A pair of members is compared in the methods that have both. The methods disagree on it if two put it in opposite orders, each by more than any stated margin, and it's otherwise too close to tell if one is within that margin. Signs are counted likewise. A percentage is null where the mean size is within the margin. Agreement between methods doesn't show that they're right.", "quantities": [{"quantity": "the lowest temperature at which the film grows, limited or not, in K", "methods_and_checks": ["Our own mean-field simulations of thermal ALD on one face of the film, every 25 °C from 50 to 650 °C, with rate constants from plane-wave DFT: rev-vdW-DF2's structures and vibrations, and each functional's single points. Doses are 10 Pa of the precursor for 2 s and 100 Pa of each co-reactant for 10 s. optB88-vdW is close kin to rev-vdW-DF2, and RPBE has no dispersion, which can give a molecule a false barrier to landing. The model has only the film's own surface and buries free carbon only where a quantity says so, so it can miss the decomposition that ends a real window. It assumes that by-products never return, so that an uphill cycle can run, that a dose of Si or B limits itself, and that just one layer of a compound film can react in a cycle, and mixes freely. It also assumes that H and a co-reactant's own species don't crowd the precursor's, though in DFT's layers they do. Many windows rest on that, so a note gives rev-vdW-DF2's value with shared crowding where it differs. Each cycle has its own list of steps, whose choice can change a carbon-bearing precursor's growth hundreds of times, and decide whether there is any. A full layer can jam, since a step's products need their whole size in it, which can give a false lack of growth. Growth can be very sensitive to those sizes: making one residue 7% smaller cut one cycle's a hundredfold, and giving fragments that differ only in H their own sizes, in place of one, moved some onsets by over 200 K, in several functionals alike. Growth counts as the film's where it's near its composition, the precursor doesn't go on depositing with its residues, and no one foreign solid stays favoured, with over one atom a nm² of its foreign elements on the face, through all the doses (in unlimited growth, the precursor's) of the last cycle, or of most of the last ones where they swing. One usually is after some dose, so a real film may be impure. Growth doesn't count as self-limited where a longer dose of the precursor, or of a co-reactant with Al or Zn, was found to raise the deposit steeply, to several layers. All four functionals put every checked deposition from a halide, a carbonyl or RuO4 too far uphill, by about half of its enthalpy's mean size, so a lack of growth, or etching, may be false even where they agree. This model missed our pass mark against published processes (70% of each outcome right, and temperatures within 50 K, better than guessing their median and 75% in order). So did an earlier version, whose cases guided its changes. It ran at its own doses, on flat faces, and is fitted to no case, but wasn't built blind to any. Growth counted, self-limited or not, at any temperature that the paper tried, unless one foreign solid stayed favoured. The figures are rev-vdW-DF2's. Its new cases are too few for a pass. Of 6 processes that grew the metal, it grew it in 3, but all of those are just old cases with one more dose. In 6 that grew an oxide or a nitride, it grew no metal, but nothing else either. For 7 precursors, its temperatures of decomposition were a mean 219 K from the published ones (42% of the absolute temperature; +162 K with its sign), or 120 K (23%; +40 K) if their carbon can become graphite, against 85 K for guessing their median. Many of the published ones are only upper bounds, and one is disputed. On the old cases, which are no test of the changes, it grew the metal in 19 of the 24 that did (RPBE in 4, and rev-vdW-DF2 in 2 if every adsorbate crowds every other), and wrongly in 3 of the 11 that didn't. It was off by 78 K (16%; +58 K) in 18 lowest reported temperatures of growth, against 47 K for guessing, and by 267 K (50%; +255 K) in 8 of decomposition, or 126 K (24%; +37 K) with graphite, against 86 K. Temperatures outside 50 to 650 °C count as those ends, and without graphite 9 of the 15 precursors didn't decompose below 650 °C. Most of the processes that grew the metal burn the ligands of Ru, Rh or Ir, and none confirms the model's growth from a chloride, or of a silicide or an aluminide. The model also missed our pass mark on published processes for Co, Cu, Ni, Pt, W and four nitrides, with no silicide or aluminide among them. They were listed beforehand, but the model was then changed after runs on closely related cycles, and a few weren't calculated. In rev-vdW-DF2 it grew the metal in 13 of 15 that did (7 if every adsorbate crowds every other, and 4 in RPBE), though two of those were only a Cu precursor's own decomposition. The count stayed at 13 until more of nitrogen's steps were added, which made it 14, but that came after these results had been seen, so the gain is no test. It grew the metal in just 2 of 12 more that had been set aside as poorer tests. It grew a conducting nitride in 2 of 10 that did, and only from 450 °C. Of 28 that gave an oxide, another nitride or nothing, it wrongly grew the conductor in 11 (4 with that crowding), and nothing in 14. With O₂ or O₃ as the only co-reactant, all 12 processes of Co, Cu, Ni and W really gave oxides, but it gave the metal in 7. It was off by a mean 122 K (23% of the absolute temperature; +89 K with its sign) in 11 lowest reported temperatures of growth, most of all on the nitrides, against 79 K for guessing their median. In 11 temperatures of decomposition, many only bounds and none on Cu or Ni, it was off by 264 K (51%; +264 K), or 135 K (26%; +84 K) with graphite, against 66 K. Those figures count as 650 °C the 2 that didn't grow below that, and the 7 that didn't decompose (1 with graphite)."], "members": [{"member": "Mo₃Si(110)", "note": "None up to 923 K in rev-vdW-DF2, r²SCAN+rVV10, optB88-vdW and RPBE. In rev-vdW-DF2 at 175 to 400 °C a dose converts or removes nearly all of the main solid in the one layer within reach, so with a deeper reach it might go on."}, {"member": "Mo₅Si₃(110)", "note": "None up to 923 K in rev-vdW-DF2, r²SCAN+rVV10, optB88-vdW and RPBE. MoCl3 leaves as fast as its vapour pressure in the model allows at 350 to 400 °C in rev-vdW-DF2; 350 to 425 °C in r²SCAN+rVV10; 375 to 425 °C in optB88-vdW. That rate is an upper bound, and the pressure can be several powers of ten off, so any etching, onset or end of growth there is unsure. Such swings need the model's uniform layer, and may not be real."}, {"member": "hexagonal MoSi₂(10-11)", "note": "The model keeps such atoms on top, for another dose to remove, so a real film may be less pure, or that solid. Near or below the simulated amounts of Cl*, DFT's layers rebuild the face or react, so their saturation is unsure, and a real face may go on reacting.", "rev-vdW-DF2": 473.0, "optB88-vdW": 473.0, "RPBE": 648.0}, {"member": "tetragonal MoSi₂(110)", "note": "With shared crowding, 523 K. MoCl3 leaves as fast as its vapour pressure in the model allows at 350 °C in rev-vdW-DF2; 350 to 450 °C in r²SCAN+rVV10. That rate is an upper bound, and the pressure can be several powers of ten off, so any etching, onset or end of growth there is unsure. At 175 °C in rev-vdW-DF2; 175 °C in optB88-vdW the cycles don't settle, but swing, and their mean is given. Such swings need the model's uniform layer, and may not be real.", "rev-vdW-DF2": 398.0, "r²SCAN+rVV10": 473.0, "optB88-vdW": 398.0, "RPBE": 423.0}, {"member": "tetragonal MoSi₂(112)", "note": "With shared crowding, 798 K. At 375 °C rev-vdW-DF2 favours solid MoCl2 after MoCl4, by 0.07 eV an atom. The model keeps such atoms on top, for another dose to remove, so a real film may be less pure, or that solid. Near or below the simulated amounts of Si*, DFT's layers rebuild the face or react, so their saturation is unsure, and a real face may go on reacting.", "rev-vdW-DF2": 598.0, "r²SCAN+rVV10": 648.0, "optB88-vdW": 623.0, "RPBE": 923.0}]}, {"quantity": "the width of the film's window of self-limited growth up to 400 °C, in K (25 for each temperature in it)", "methods_and_checks": ["Our own mean-field simulations of thermal ALD on one face of the film, every 25 °C from 50 to 650 °C, with rate constants from plane-wave DFT: rev-vdW-DF2's structures and vibrations, and each functional's single points. Doses are 10 Pa of the precursor for 2 s and 100 Pa of each co-reactant for 10 s. optB88-vdW is close kin to rev-vdW-DF2, and RPBE has no dispersion, which can give a molecule a false barrier to landing. The model has only the film's own surface and buries free carbon only where a quantity says so, so it can miss the decomposition that ends a real window. It assumes that by-products never return, so that an uphill cycle can run, that a dose of Si or B limits itself, and that just one layer of a compound film can react in a cycle, and mixes freely. It also assumes that H and a co-reactant's own species don't crowd the precursor's, though in DFT's layers they do. Many windows rest on that, so a note gives rev-vdW-DF2's value with shared crowding where it differs. Each cycle has its own list of steps, whose choice can change a carbon-bearing precursor's growth hundreds of times, and decide whether there is any. A full layer can jam, since a step's products need their whole size in it, which can give a false lack of growth. Growth can be very sensitive to those sizes: making one residue 7% smaller cut one cycle's a hundredfold, and giving fragments that differ only in H their own sizes, in place of one, moved some onsets by over 200 K, in several functionals alike. Growth counts as the film's where it's near its composition, the precursor doesn't go on depositing with its residues, and no one foreign solid stays favoured, with over one atom a nm² of its foreign elements on the face, through all the doses (in unlimited growth, the precursor's) of the last cycle, or of most of the last ones where they swing. One usually is after some dose, so a real film may be impure. Growth doesn't count as self-limited where a longer dose of the precursor, or of a co-reactant with Al or Zn, was found to raise the deposit steeply, to several layers. All four functionals put every checked deposition from a halide, a carbonyl or RuO4 too far uphill, by about half of its enthalpy's mean size, so a lack of growth, or etching, may be false even where they agree. This model missed our pass mark against published processes (70% of each outcome right, and temperatures within 50 K, better than guessing their median and 75% in order). So did an earlier version, whose cases guided its changes. It ran at its own doses, on flat faces, and is fitted to no case, but wasn't built blind to any. Growth counted, self-limited or not, at any temperature that the paper tried, unless one foreign solid stayed favoured. The figures are rev-vdW-DF2's. Its new cases are too few for a pass. Of 6 processes that grew the metal, it grew it in 3, but all of those are just old cases with one more dose. In 6 that grew an oxide or a nitride, it grew no metal, but nothing else either. For 7 precursors, its temperatures of decomposition were a mean 219 K from the published ones (42% of the absolute temperature; +162 K with its sign), or 120 K (23%; +40 K) if their carbon can become graphite, against 85 K for guessing their median. Many of the published ones are only upper bounds, and one is disputed. On the old cases, which are no test of the changes, it grew the metal in 19 of the 24 that did (RPBE in 4, and rev-vdW-DF2 in 2 if every adsorbate crowds every other), and wrongly in 3 of the 11 that didn't. It was off by 78 K (16%; +58 K) in 18 lowest reported temperatures of growth, against 47 K for guessing, and by 267 K (50%; +255 K) in 8 of decomposition, or 126 K (24%; +37 K) with graphite, against 86 K. Temperatures outside 50 to 650 °C count as those ends, and without graphite 9 of the 15 precursors didn't decompose below 650 °C. Most of the processes that grew the metal burn the ligands of Ru, Rh or Ir, and none confirms the model's growth from a chloride, or of a silicide or an aluminide. The model also missed our pass mark on published processes for Co, Cu, Ni, Pt, W and four nitrides, with no silicide or aluminide among them. They were listed beforehand, but the model was then changed after runs on closely related cycles, and a few weren't calculated. In rev-vdW-DF2 it grew the metal in 13 of 15 that did (7 if every adsorbate crowds every other, and 4 in RPBE), though two of those were only a Cu precursor's own decomposition. The count stayed at 13 until more of nitrogen's steps were added, which made it 14, but that came after these results had been seen, so the gain is no test. It grew the metal in just 2 of 12 more that had been set aside as poorer tests. It grew a conducting nitride in 2 of 10 that did, and only from 450 °C. Of 28 that gave an oxide, another nitride or nothing, it wrongly grew the conductor in 11 (4 with that crowding), and nothing in 14. With O₂ or O₃ as the only co-reactant, all 12 processes of Co, Cu, Ni and W really gave oxides, but it gave the metal in 7. It was off by a mean 122 K (23% of the absolute temperature; +89 K with its sign) in 11 lowest reported temperatures of growth, most of all on the nitrides, against 79 K for guessing their median. In 11 temperatures of decomposition, many only bounds and none on Cu or Ni, it was off by 264 K (51%; +264 K), or 135 K (26%; +84 K) with graphite, against 66 K. Those figures count as 650 °C the 2 that didn't grow below that, and the 7 that didn't decompose (1 with graphite)."], "members": [{"member": "Mo₃Si(110)", "note": "In rev-vdW-DF2 at 175 to 400 °C a dose converts or removes nearly all of the main solid in the one layer within reach, so with a deeper reach it might go on.", "rev-vdW-DF2": 0.0, "r²SCAN+rVV10": 0.0, "optB88-vdW": 0.0, "RPBE": 0.0}, {"member": "Mo₅Si₃(110)", "note": "MoCl3 leaves as fast as its vapour pressure in the model allows at 350 to 400 °C in rev-vdW-DF2; 350 to 425 °C in r²SCAN+rVV10; 375 to 425 °C in optB88-vdW. That rate is an upper bound, and the pressure can be several powers of ten off, so any etching, onset or end of growth there is unsure. Such swings need the model's uniform layer, and may not be real.", "rev-vdW-DF2": 0.0, "r²SCAN+rVV10": 0.0, "optB88-vdW": 0.0, "RPBE": 0.0}, {"member": "hexagonal MoSi₂(10-11)", "note": "The model keeps such atoms on top, for another dose to remove, so a real film may be less pure, or that solid. Near or below the simulated amounts of Cl*, DFT's layers rebuild the face or react, so their saturation is unsure, and a real face may go on reacting.", "RPBE": 50.0}, {"member": "tetragonal MoSi₂(110)", "note": "With shared crowding, 175 K. MoCl3 leaves as fast as its vapour pressure in the model allows at 350 °C in rev-vdW-DF2; 350 to 450 °C in r²SCAN+rVV10. That rate is an upper bound, and the pressure can be several powers of ten off, so any etching, onset or end of growth there is unsure. At 175 °C in rev-vdW-DF2; 175 °C in optB88-vdW the cycles don't settle, but swing, and their mean is given. Such swings need the model's uniform layer, and may not be real."}, {"member": "tetragonal MoSi₂(112)", "note": "With shared crowding, 0 K. At 375 °C rev-vdW-DF2 favours solid MoCl2 after MoCl4, by 0.07 eV an atom. The model keeps such atoms on top, for another dose to remove, so a real film may be less pure, or that solid. Near or below the simulated amounts of Si*, DFT's layers rebuild the face or react, so their saturation is unsure, and a real face may go on reacting.", "rev-vdW-DF2": 100.0, "r²SCAN+rVV10": 50.0, "optB88-vdW": 75.0, "RPBE": 0.0}]}]}